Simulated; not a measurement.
{"formula": "GdTa6Cl18", "space_group": "R-3", "property": "orbital make-up of the electronic states", "method": {"name": "r²SCAN+rVV10, with Löwdin's projections of the states", "program": "our DFT code", "known_error": "In our tests on 61 crystals, our DFT code and VASP agreed within 0.05 eV on a centre and 1 point on a share nine times in ten, but another choice of orbitals often changes a share by 10 to 60% of itself, and typically moves a centre by 0.1 eV, or by 0.3 for an early metal's d and 0.7 for a metal's p."}, "notes": ["Our DFT code projects the states on free atoms' orbitals, made orthogonal by Löwdin's method, and our own script averages over energy, so counts and shares are approximate.", "A shell's centre is the mean energy of the middle 80% of its filled states, over all its element's atoms, and its marks are the means around their 10% and 90% points. Its count includes its share of the bonds, so a formally empty shell has one too.", "r²SCAN puts Gd's filled 4f states about 3 eV too high, and its empty ones too low.", "The shares of the highest filled and the lowest empty state are means over any states that are degenerate with them. Those within 0.3 eV can differ, since a flatter band nearby can outweigh that state.", "The rest of the states lies in shells that aren't named, such as most elements' outer s, or in no orbital, as between the atoms. Most metals' empty p shells aren't projected on, so their neighbours' counts and shares take in part of that weight.", "The d shell of Gd is wide enough to take in part of the neighbours' states, so its weight in the filled states can be too high.", "These states are calculated without spin–orbit coupling, which would split Gd 4f and Ta 5d.", "The remaining notes are on the crystal's structure and ground state.", "r²SCAN+rVV10 can choose the wrong magnetic order, or give one to a crystal that really has none."], "caution": "The crystal's structure or ground state is in some doubt; see the notes after the results.", "structure": {"cell": {"a": 9.24, "c": 25.341}, "sites": [["Gd", "3a", 0, 0, 0], ["Ta", "18f", 0.0391, 0.1977, 0.5468], ["Cl", "18f", 0.033, 0.2515, 0.9393], ["Cl", "18f", 0.0569, 0.2472, 0.1672], ["Cl", "18f", 0.0457, 0.2324, 0.39]], "relaxed_in": "r²SCAN+rVV10", "starting_structure": "a guess, made by putting other elements into another crystal's structure, and relaxing or resizing it with learned potentials"}, "values": {"filled_shells": {"Gd 5d": {"electrons_per_atom": 1.6, "centre_eV": null, "lower_mark_eV": null, "upper_mark_eV": -3.3}, "Gd 4f": {"electrons_per_atom": 7.1, "centre_eV": -5.78, "lower_mark_eV": -5.9, "upper_mark_eV": -5.5}, "Ta 5d": {"electrons_per_atom": 3.5, "centre_eV": -3.42, "lower_mark_eV": -6.5, "upper_mark_eV": -1.2}, "Cl 3p": {"electrons_per_atom": 5.3, "centre_eV": -4.68, "lower_mark_eV": -6.5, "upper_mark_eV": -3.1}}, "shares_within_0.3_eV_of_the_valence_band_top_percent": {"Ta 5d": 60, "Cl 3p": 35, "the rest": 5}, "shares_within_0.3_eV_of_the_conduction_band_bottom_percent": {"Ta 5d": 62, "Cl 3p": 33, "the rest": 5}, "shares_of_the_highest_filled_state_percent": {"Ta 5d": 60, "Cl 3p": 35, "the rest": 4}, "shares_of_the_lowest_empty_state_percent": {"Ta 5d": 61, "Cl 3p": 33, "the rest": 6}, "other_spins_edge_below_the_valence_band_top_eV": 1.21, "other_spins_edge_above_the_conduction_band_bottom_eV": 1.19, "top_and_bottom_have_opposite_spins": true}, "ground_state": {"method": "r²SCAN+rVV10", "program": "our DFT code", "energy_above_hull_meV_per_atom": 0, "magnetic_order": "ferromagnetic", "kind_of_order_is_decided_in_this_method": false}, "notes_on_the_results": {"notes": ["Part of Gd 5d lies far down, among the s bands, which pull its lower mark down to −16.2 eV, and can pull its centre too, which comes out at −6.06 eV, so neither is given as a value.", "Energies are from the valence-band top, and states are counted down to −12 eV, or −17 for Gd 5d, Ta 5d and Cl 3p. A shell may have gaps between its marks, so its centre is a mean and needn't be a level. Weight in a distant band can pull a mark far out, and the centre too.", "The remaining notes are on the crystal's structure and ground state.", "The magnetic order is undecided, since the lowest states are too close to rank with confidence. The spins lie 9.2 Å or more apart and hardly couple, so they would be paramagnetic at all but the lowest temperatures.", "In r²SCAN+rVV10, a gap as narrow as this crystal's is often half the real one, or less."]}, "run_times": {"this_property": ["Our DFT code, r²SCAN+rVV10 single point with density of states (25 atoms, 4×4×4 k-mesh, 8×8×8 k-mesh for the density of states, spin-polarised): 3.2 min on 16 vCPUs (Intel Xeon)."]}}